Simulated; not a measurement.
{"property": "cleavage with guests", "host": "MoSi2", "host_structure": "C11b", "plane": "(0 0 1)", "guest": "H between sites", "coverage": "2.44 per nm², which is 1 in 4 of the plane's own cells", "series": ["The cleavage of C11b MoSi2 on (0 0 1), with guests between sites, 1 in 4 cells", "The cleavage of C11b MoSi2 on (0 0 1), with H between sites"], "definition": "The guests lie in an ordered sheet at the cut. The work of separation is the energy to part the crystal at a cut, per unit area, and so is the sum of the two new faces' energies. The rigid one moves the two sides apart with no atom relaxed, and the traction is its slope with the opening. The relaxed work's change for each guest is the guest's energy on the new face less that in the crystal, which is the segregation energy in Rice and Wang's theory of embrittlement. A negative one weakens the crystal. The number of guests is fixed, as in a fast fracture, and every cell is neutral. The relaxed work takes them from their lowest form in the crystal to their lowest on a face, and the rigid one parts the crystal as it has relaxed around them. The rigid values are those of one cut. The cut one layer further along, or one that leaves the guests on the other half, can be weaker. Other defects of the same atoms in the crystal, such as a guest on a host atom's site, with that atom pushed out, weren't searched, and may be lower. The z axis is the plane's normal, so a slab's upper face is (0 0 1).", "method": "r²SCAN in VASP 6.6.1 (a patched build), on 36 sites that are 11.7 Å thick, in a cell of 6.40 × 6.40 Å, with about 12.5 Å of vacuum once they're apart. The learned potential PET-MAD ranked the plane's cuts, of which r²SCAN's lowest was taken, and searched the clean faces for a reconstruction in this cell. It then relaxed the guest from a grid over the faces and from just under them, and from the crystal's empty spheres near the cut, in 133 relaxations. r²SCAN relaxed the lowest forms, and every value and structure here is DFT's. In the crystal the plane's lattice and the cell's lean were held, and its height relaxed on the coarser mesh, so the traction at no opening isn't quite zero. The guest was given no moment of its own in its relaxations. In the guest's relaxations, the host's own atoms were given moments only on a face whose clean form has some. Proposed forms in which a layer peels off were left out, since in a metastable crystal they begin another phase. So were clean faces on which the search's heat or hard shakes had put an atom on another element's site, or sunk one metal below another, which takes diffusion. The slab's middle, with 12 of its atoms, was held as in the crystal. The rest was relaxed on 16 k-points, and the energy is on 49 k-points, with Methfessel–Paxton smearing of 0.2 eV and, where its faces differ, a dipole correction. A relaxation had that only if the slab has a gap and its two vacuum levels differ by over 1 eV. The closed cell has the same points in the plane, and its cut was opened by lengthening its third vector, with fewer points along that as it opens, which can move the curve's tail by up to 3% of the work. All values are from plane waves to 600 eV and the PAW datasets Mo_sv_GW, Si and H_GW. Stresses were corrected for the basis's Pulay stress. Moments, parallel on each face, were tried on any d elements among the atoms that lose bonds. A magnetic state is given if it's over 4 meV lower, so where moments are just setting in, a traction can be too high by a few per cent of the peak. PBEsol, RPBE and r²SCAN+rVV10 repeated the key energies, and the traction at r²SCAN's peak, as single points on its structures, strained to their own lattices, but for r²SCAN+rVV10, which is on r²SCAN's. The other functionals had the starting moments of r²SCAN's magnetic states, and tried no others. Bader's charges are from critic2. Neighbours are listed out to 3.14 Å, or to 1.22 times the nearest one's distance if that is more, and gaps are those on the k-mesh. There is no spin–orbit coupling, zero-point motion or temperature.", "known_errors": "Values of this sort haven't been checked against measurements. In a few tests, a finer k-mesh, a thicker slab or single points in a second code, our DFT code, moved a guest's change in the relaxed work by about 0.01 eV, or under 1% of its cell's work. A harder search of 9 random cases moved none by over 0.01 eV. Those forms are included, but a face, or a guest on a site, may have a lower one too. The changes in the rigid work and the traction depend far more on the guest's form, and on how it lies to the cut: with N in AlN, two equally low forms give the first as 0.0 and −1.0 eV. ", "change_in_the_relaxed_work_eV_per_guest": {"r2SCAN": -1.89, "PBEsol": -1.65, "RPBE": -1.8, "r2SCAN+rVV10": -1.87}, "agreement_on_that_change": "The methods agree on the sign. They span 0.24 eV, or 13% of their mean size.", "change_in_the_relaxed_work_percent": {"r2SCAN": -15.0, "PBEsol": -12.3, "RPBE": -15.9, "r2SCAN+rVV10": -13.4}, "change_in_the_rigid_work_eV_per_guest": {"r2SCAN": -0.48, "PBEsol": -0.45, "RPBE": -0.46, "r2SCAN+rVV10": -0.47}, "change_in_the_peak_traction_percent": {"r2SCAN": -0.1, "PBEsol": -1.2, "RPBE": -1.5, "r2SCAN+rVV10": -0.3}, "agreement_on_the_traction's_change": "Every method is within 1.5 percentage points of zero.", "relaxed_work_of_separation_J_per_m2": {"with_guests": {"r2SCAN": 4.19, "PBEsol": 4.63, "RPBE": 3.66, "r2SCAN+rVV10": 4.74}, "clean": {"r2SCAN": 4.93, "PBEsol": 5.27, "RPBE": 4.35, "r2SCAN+rVV10": 5.48}}, "peak_traction_GPa": {"with_guests": {"r2SCAN": 35.3, "PBEsol": 35.4, "RPBE": 31.7, "r2SCAN+rVV10": 36.2}, "clean": {"r2SCAN": 35.4, "PBEsol": 35.8, "RPBE": 32.2, "r2SCAN+rVV10": 36.3}}, "cut": {"bonds_broken_in_the_cell": "8 Mo–Si of 2.62 Å, 16 Si–Si of 2.63 Å", "outermost_atoms": "4 Si on both faces", "gap_between_its_atomic_planes_ang": 1.33}, "perfect_crystal_r2SCAN": {"space_group": "I4/mmm (139)", "conventional_cell_to_which_the_indices_refer": {"a_ang": 3.202, "c_ang": 7.817}, "atoms": [{"element": "Si", "neighbours_ang": "1 Si at 2.575, 4 Mo at 2.605, 1 Mo at 2.621, 4 Si at 2.628", "bader_charge_e": -0.05}, {"element": "Mo", "neighbours_ang": "8 Si at 2.605, 2 Si at 2.621", "bader_charge_e": 0.09}]}, "guest_in_the_crystal_r2SCAN": {"distance_from_the_cut's_middle_ang": 1.09, "neighbours_ang": "2 Si at 1.787, 2 Mo at 1.837, 2 Si at 2.393, 2 Si at 2.728", "bader_charge_e": -0.63, "expansion_along_the_normal_ang": 0.01, "starts_on_the_coarser_mesh": [{"start": "one of the search's", "ended": "as the one given"}, {"start": "a shake of the best", "energy_eV": 0.0}], "structure": {"cell_ang": [[6.404, 0.0, 0.0], [0.0, 6.404, 0.0], [-1.601, -1.601, 11.734]], "atoms_ang": ["Si 0.001 -0.022 0.710", "Mo 1.599 -1.599 1.983", "Si 0.000 0.009 3.274", "Si 1.602 -1.598 4.600", "Mo 3.202 -3.201 5.889", "Si 1.601 -1.603 7.169", "Si 3.203 -3.199 8.499", "Mo 4.803 -4.795 9.797", "Si 3.203 -3.201 11.089", "Si 0.001 3.230 0.710", "Mo 1.603 1.603 1.969", "Si 0.000 3.197 3.275", "Si 1.602 1.604 4.599", "Mo 3.202 0.003 5.889", "Si 1.601 1.606 7.169", "Si 3.191 0.003 8.488", "Mo 4.804 -1.605 9.798", "Si 3.071 0.001 11.127", "Si 3.203 -0.036 0.715", "Mo 4.806 -1.599 1.983", "Si 3.202 0.008 3.276", "Si 4.804 -1.599 4.600", "Mo 6.405 -3.201 5.888", "Si 4.803 -1.599 7.169", "Si 6.405 -3.200 8.499", "Mo 8.006 -4.798 9.800", "Si 6.403 -3.200 11.089", "Si 3.203 3.243 0.715", "Mo 4.802 1.604 1.969", "Si 3.202 3.197 3.277", "Si 4.804 1.604 4.600", "Mo 6.405 0.003 5.889", "Si 4.803 1.603 7.169", "Si 6.417 0.003 8.488", "Mo 8.006 -1.601 9.800", "Si 6.535 0.002 11.127", "H -1.603 0.004 10.688"]}}, "guest_on_a_face_r2SCAN": {"face": "upper", "height_over_the_host's_outermost_atom_ang": 1.49, "neighbours_ang": "1 Si at 1.490", "bader_charge_e": -0.63, "work_function_eV": {"upper_face": 4.47, "lower_face": 4.59}, "starts_on_the_coarser_mesh": [{"start": "one of the search's", "ended": "as the one given"}, {"start": "one of the search's", "energy_eV": 0.85, "face": "upper", "height_over_the_host's_outermost_atom_ang": 0.57, "neighbours_ang": "1 Mo at 1.773, 4 Si at 2.338"}, {"start": "a shake of the best", "energy_eV": 0.0}], "structure": {"cell_ang": [[6.404, 0.0, 0.0], [0.0, 6.404, 0.0], [0.0, 0.0, 22.9]], "atoms_ang": ["Si 0.001 0.000 6.357", "Mo 1.602 -1.601 7.573", "Si 0.001 0.000 8.844", "Si 1.602 -1.601 10.159", "Mo 3.203 -3.202 11.446", "Si 1.602 -1.601 12.734", "Si 3.203 -3.202 14.032", "Mo 4.809 -4.797 15.328", "Si 3.203 -3.202 16.499", "Si 0.001 3.202 6.360", "Mo 1.602 1.601 7.573", "Si 0.001 3.202 8.846", "Si 1.602 1.601 10.159", "Mo 3.203 0.000 11.446", "Si 1.602 1.601 12.734", "Si 3.203 0.000 14.062", "Mo 4.809 -1.607 15.328", "Si 3.203 0.000 16.587", "Si 3.203 0.000 6.355", "Mo 4.803 -1.601 7.573", "Si 3.203 0.000 8.846", "Si 4.804 -1.601 10.159", "Mo 6.405 -3.202 11.446", "Si 4.804 -1.601 12.734", "Si 6.405 -3.202 14.033", "Mo 8.000 -4.797 15.328", "Si 6.405 -3.202 16.601", "Si 3.203 3.202 6.357", "Mo 4.803 1.601 7.573", "Si 3.203 3.202 8.844", "Si 4.804 1.601 10.159", "Mo 6.405 0.000 11.446", "Si 4.804 1.601 12.734", "Si 6.405 0.000 14.032", "Mo 8.000 -1.607 15.328", "Si 6.405 0.000 16.499", "H 0.001 3.202 18.091"]}}, "clean_slab_r2SCAN": {"work_function_eV": 4.6, "largest_move_from_the_crystal's_sites_ang": 0.11}, "rigid_opening_with_guests_r2SCAN": {"columns": ["opening_ang", "energy_J_per_m2", "traction_GPa"], "rows": ["0 | 0.0 | -0.1", "0.25 | 0.397 | 27.2", "0.45 | 1.027 | 34.3", "0.57 | 1.447 | 35.3", "0.65 | 1.728 | 35.0", "0.9 | 2.565 | 31.1", "1.4 | 3.775 | 16.9", "2.2 | 4.514 | 4.52", "apart | 4.851 | –"]}, "rigid_opening_clean_r2SCAN": {"columns": ["opening_ang", "energy_J_per_m2", "traction_GPa"], "rows": ["0 | 0.0 | 0.0", "0.25 | 0.401 | 27.4", "0.45 | 1.034 | 34.5", "0.58 | 1.489 | 35.4", "0.65 | 1.736 | 35.1", "0.9 | 2.577 | 31.8", "1.4 | 3.857 | 18.7", "2.2 | 4.687 | 5.09", "apart | 5.039 | –"]}, "run_times": ["r²SCAN relaxation of the crystal, in VASP (3 atoms): 440 s on 16 vCPUs (AMD EPYC).", "a search of cuts and their faces on the learned potential PET-MAD (9 atoms): 59 s on 16 vCPUs (Intel Xeon).", "r²SCAN relaxation of a slab, in VASP (9 atoms): 159 s on 16 vCPUs (Intel Xeon).", "r²SCAN trial of moments, in VASP (9 atoms): 284 s on 16 vCPUs (AMD EPYC).", "r²SCAN relaxation of a slab, from a shake, in VASP (9 atoms): 330 s on 16 vCPUs (AMD EPYC).", "a search of faces in a wider cell on the learned potential PET-MAD (36 atoms): 459 s on 16 vCPUs (AMD EPYC).", "r²SCAN relaxation of a slab, in VASP, 3 runs (36 to 37 atoms): 299 to 644 s each on 32 vCPUs (AMD EPYC).", "r²SCAN trial of moments, in VASP (36 atoms): 1,728 s on 32 vCPUs (AMD EPYC).", "r²SCAN relaxation of a slab, from a shake, in VASP, 2 runs (36 to 37 atoms): 1,207 to 1,895 s each on 32 vCPUs (AMD EPYC, Intel Xeon).", "a search of a guest's sites on the learned potential PET-MAD (36 atoms): 57 s on 16 vCPUs (Intel Xeon).", "r²SCAN single point of the closed cell, in VASP, 3 runs (36 to 37 atoms): 225 to 902 s each on 32 vCPUs (AMD EPYC, Intel Xeon).", "r²SCAN single point of a slab, in VASP, 4 runs (36 to 37 atoms): 482 to 3,172 s each on 32 vCPUs (AMD EPYC, Intel Xeon).", "r²SCAN single point of a partly opened cut, in VASP, 14 runs (36 to 37 atoms): 621 to 2,063 s each on 32 vCPUs (AMD EPYC, Intel Xeon).", "PBEsol relaxation of the crystal, in VASP (3 atoms): 74 s on 16 vCPUs (AMD EPYC).", "PBEsol single point of the closed cell, in VASP, 2 runs (36 to 37 atoms): 348 to 521 s each on 32 vCPUs (AMD EPYC).", "PBEsol single point of a slab, in VASP, 4 runs (36 to 37 atoms): 187 to 568 s each on 32 vCPUs (AMD EPYC).", "PBEsol single point of a partly opened cut, in VASP, 2 runs (36 to 37 atoms): 374 to 946 s each on 32 vCPUs (AMD EPYC).", "RPBE relaxation of the crystal, in VASP (3 atoms): 117 s on 16 vCPUs (AMD EPYC).", "RPBE single point of the closed cell, in VASP, 2 runs (36 to 37 atoms): 337 to 783 s each on 32 vCPUs (AMD EPYC, Intel Xeon).", "RPBE single point of a slab, in VASP, 4 runs (36 to 37 atoms): 349 to 921 s each on 32 vCPUs (AMD EPYC, Intel Xeon).", "RPBE single point of a partly opened cut, in VASP, 2 runs (36 to 37 atoms): 376 to 780 s each on 32 vCPUs (AMD EPYC, Intel Xeon).", "r²SCAN+rVV10 single point of the closed cell, in VASP, 2 runs (36 to 37 atoms): 371 to 1,923 s each on 32 vCPUs (AMD EPYC).", "r²SCAN+rVV10 single point of a slab, in VASP, 4 runs (36 to 37 atoms): 491 to 1,179 s each on 32 vCPUs (AMD EPYC).", "r²SCAN+rVV10 single point of a partly opened cut, in VASP, 2 runs (36 to 37 atoms): 942 to 1,510 s each on 32 vCPUs (AMD EPYC).", "a search of a guest's sites under the faces on the learned potential PET-MAD (36 atoms): 45 s on 16 vCPUs (Intel Xeon).", "a search of a guest's sites in the crystal on the learned potential PET-MAD (36 atoms): 75 s on 16 vCPUs (Intel Xeon).", "r²SCAN relaxation of the crystal with its guest, in VASP (37 atoms): 1,116 s on 32 vCPUs (AMD EPYC).", "r²SCAN relaxation of the crystal with its guest, from a shake, in VASP (37 atoms): 1,428 s on 32 vCPUs (AMD EPYC)."]}